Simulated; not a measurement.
{"property": "how strain changes a point defect's energies", "host": "rutile GeO2", "formula": "GeO2", "defect": "Sb on a site of Ge paired with a vacancy of O", "symbol": "Sb_Ge–v_O", "method": "Plane-wave PAW DFT, in a supercell of 144 sites with one k-point away from Γ, Gaussian smearing of 0.01 eV and no symmetry, at 0 K and without vibrations, dispersion or spin–orbit coupling. Each charge starts from its own lowest site, structure and spin, which a search of many sites, rebonded shapes and random moves had found in r²SCAN and HSE06, without strain and with an older build. HSE06 relaxed the atoms to 0.005 eV/Å without strain, and to 0.01 at each strain of the series. DD-r²SCAN and r²SCAN each moved the atoms again, without strain. Each method has its own lattice and elastic constants, and its cutoff's middle is 510 eV in HSE06, 570 eV in DD-r²SCAN and 570 eV in r²SCAN. DD-r²SCAN is a dielectric-dependent global hybrid on r²SCAN, whose 24.9% of exact exchange is the inverse of r²SCAN's optical permittivity. G₀W₀ gives only the slope of the host's gap, on r²SCAN's orbitals and lattice and among 4×4×4 k-points, and warned that its gap or screening isn't converged. Each relaxed cell was searched for lower electronic states. A strained one starts from the unstrained structure and magnetic order, so another form may come lower under strain. Dipoles come from the stress less the perfect supercell's, averaged over the defect's own symmetry. Charged formation energies have Kumagai and Oba's correction, with r²SCAN's static permittivity and its slope in the strain. Their dipoles take the band edge's own slope, in place of the program's estimated offset.", "known_error": "Against measurements, and as a share of their mean size, HSE06 missed the volumes of 12 dopants in Si, Ge, GaAs and diamond by 20% on average, the pressure shifts of 16 levels in Si, Ge, GaAs and InP by 19%, and the traceless dipoles of 6 defects in Si and diamond by 26%, with every clear sign right. Most of those levels' shifts are largely the band's own. No other host was checked, and so no oxide or nitride.", "definitions": "Strain and stress are positive in tension. The conventional cell's a lies along x and its b in the plane of x and y, and tensors are listed as xx, yy, zz, yz, xz and xy. The elastic dipole is minus the formation energy's slope in the strain, with the atoms' chemical potentials fixed. The relaxation volume is that energy's slope in the pressure, where 1 Å³ is 6.24 meV/GPa. It's the crystal's change of volume at a fixed number of sites. An atom's listed neighbours are only its nearest, and may leave out bonds that are over about a tenth longer. So these volumes and the series leave out the new site that a vacancy's atom may take elsewhere, which its formation volume and enthalpy would include. A charged defect's values depend on where its electrons go, and have the Fermi level tied to the valence band's top unless they name the conduction band. Where a strain splits either edge, dipoles and slopes take its mean, while the series takes the highest valence state and the lowest conduction one. Under biaxial strain the crystal is a film on the named plane with a free face, and under uniaxial stress a bar along the named direction with free sides, both by linear elasticity. The values hold only for the printed form and its copies under the host's symmetry. Any form on an unlike site or along an unlike bond wasn't strained, though it can lie close in energy and have slopes of the other sign.", "notes": ["At the charge +3: In the search this pair lay above its separated parts at every Fermi level, so it isn't bound, and would last only while they can't move."], "host_crystal": {"space_group": "P4_2/mnm", "a_b_c_Å": {"HSE06": [4.408, 4.408, 2.861], "DD-r²SCAN": [4.369, 4.369, 2.844], "r²SCAN": [4.412, 4.412, 2.87]}, "volume_per_atom_Å3": {"HSE06": 9.27, "DD-r²SCAN": 9.05, "r²SCAN": 9.31}, "bulk_modulus_GPa": {"HSE06": 244, "DD-r²SCAN": 274, "r²SCAN": 241}, "elastic_constants_in_HSE06_GPa": {"C11": 330, "C12": 179, "C13": 183, "C33": 603, "C44": 158, "C66": 261}, "band_gap_eV": {"HSE06": 3.85, "DD-r²SCAN": 5.43, "r²SCAN": 2.5}, "gap_under_pressure_meV_per_GPa": {"HSE06": 52.8, "DD-r²SCAN": 52.1, "r²SCAN": 51.4, "G₀W₀": 64.3}, "dipole_to_add_per_unit_charge_for_the_conduction_band_in_HSE06_eV": [11.6, 11.6, 20.1, 0.0, 0.0, 0.0]}, "states": [{"charge": 3, "net_spin_μB": 0, "structure_in_HSE06": {"point_group_within_0.1_Å": "m", "in_words": "One Sb has 5 O at 1.87 to 1.92 Å, and lies 0.19 Å from a site of Ge, which in the perfect crystal has 6 neighbours at a mean 1.88 Å. A site of O, which in the perfect crystal has 3 neighbours at a mean 1.88 Å, is empty, with 1 Sb at 2.06 Å and 2 Ge at 2.14 to 2.15 Å from its middle.", "nearest_atoms_Å": ["Sb -0.47 -0.47 0.78", "O -1.29 -1.29 2.25", "O -1.12 -1.12 -0.88", "O -1.69 1.00 0.63", "O 1.00 -1.69 0.63", "O 0.47 0.47 2.17", "Ge -0.48 -0.48 -2.44", "Ge 2.00 2.00 -0.79"]}, "Bader_charges_and_volumes_in_HSE06": "Sb +3.09 e and 10.2 Å³; the perfect host's Ge +2.64 e and 5.9 Å³; the perfect host's O -1.32 e and 11.0 Å³", "elastic_dipole_eV": {"HSE06": [15.6, 15.6, 23.9, 0.3, 0.3, 8.7], "DD-r²SCAN": [15.8, 15.8, 25.2, 0.3, 0.3, 8.6], "r²SCAN": [15.1, 15.1, 23.4, 0.3, 0.3, 7.6]}, "relaxation_volume_Å3": {"HSE06": 11.0, "DD-r²SCAN": 10.2, "r²SCAN": 10.9}, "relaxation_volume_with_the_Fermi_level_at_the_conduction_band_Å3": {"HSE06": 36.4, "DD-r²SCAN": 35.2, "r²SCAN": 35.6}, "slopes_of_the_formation_energy": {"meV_per_%_of_biaxial_strain": {"(0 0 1)": {"HSE06": -166, "DD-r²SCAN": -162, "r²SCAN": -159}}, "meV_per_%_of_strain_under_uniaxial_stress": {"[1 0 0]": {"HSE06": -46, "DD-r²SCAN": -42, "r²SCAN": -42}}}}, {"charge": 1, "net_spin_μB": 0, "structure_in_HSE06": {"point_group_within_0.1_Å": "m", "in_words": "One Sb has 5 O at 2.00 to 2.10 Å and 1 Ge at 2.84 Å, and lies 0.33 Å from a site of Ge, which in the perfect crystal has 6 neighbours at a mean 1.89 Å. A site of O, which in the perfect crystal has 3 neighbours at a mean 1.88 Å, is empty, with 1 Sb at 1.56 Å and 2 Ge at 2.06 to 2.11 Å from its middle.", "nearest_atoms_Å": ["Sb -0.33 0.33 -0.63", "O 0.39 -0.39 -2.35", "O -1.95 -0.88 -0.81", "O 0.88 1.95 -0.81", "O -1.44 1.44 0.72", "Ge -0.64 0.64 2.17", "Ge 1.82 -1.82 0.61", "O -1.32 1.32 -2.19"]}, "Bader_charges_and_volumes_in_HSE06": "Sb +2.16 e and 14.4 Å³", "elastic_dipole_eV": {"HSE06": [11.6, 11.6, 9.1, 4.6, -4.6, -0.8], "DD-r²SCAN": [11.8, 11.8, 9.0, 4.8, -4.8, -0.6], "r²SCAN": [11.5, 11.5, 8.9, 4.4, -4.4, -0.4]}, "relaxation_volume_Å3": {"HSE06": 7.4, "DD-r²SCAN": 6.6, "r²SCAN": 7.4}, "relaxation_volume_with_the_Fermi_level_at_the_conduction_band_Å3": {"HSE06": 15.8, "DD-r²SCAN": 15.0, "r²SCAN": 15.6}, "slopes_of_the_formation_energy": {"meV_per_%_of_biaxial_strain": {"(0 0 1)": {"HSE06": -177, "DD-r²SCAN": -182, "r²SCAN": -175}}, "meV_per_%_of_strain_under_uniaxial_stress": {"[1 0 0]": {"HSE06": -49, "DD-r²SCAN": -48, "r²SCAN": -46}}}}], "levels": [{"transition": "(+3/+1)", "above_the_valence_band_eV": {"HSE06": 1.22, "DD-r²SCAN": 1.81, "r²SCAN": 0.3}, "growth_of_its_distance_from_the_valence_band_meV_per_GPa": {"HSE06": -11, "DD-r²SCAN": -11, "r²SCAN": -11}, "growth_of_its_distance_from_the_conduction_band_meV_per_GPa": {"HSE06": 64, "DD-r²SCAN": 63, "r²SCAN": 62}}], "agreement_of_the_methods": "Each of the defect's volumes and slopes has 3 methods. Of the 10 that aren't close to zero, they agree on every sign, and their range is a median 5% of the largest size. They agree on the order of the charges' volumes.", "series_in_HSE06": {"hydrostatic_pressure": {"volume_change_%": [-1.5, 0.0, 1.5], "pressure_GPa": [3.84, 0.0, -3.49], "band_gap_eV": [4.052, 3.854, 3.665], "charge_+3": {"change_in_formation_energy_meV": [247, 0, -258], "the_same_at_the_conduction_band_meV": [842, 0, -824], "mean_distance_from_Sb_to_its_5_nearest_O_Å": [1.9, 1.906, 1.911], "mean_distance_from_an_empty_site_of_O_to_its_neighbours_Å": [2.103, 2.118, 2.132]}, "charge_+1": {"change_in_formation_energy_meV": [164, 0, -172], "the_same_at_the_conduction_band_meV": [362, 0, -361], "mean_distance_from_Sb_to_its_5_nearest_O_Å": [2.036, 2.045, 2.055], "mean_distance_from_an_empty_site_of_O_to_its_neighbours_Å": [1.889, 1.912, 1.935]}, "(+3/+1)_above_the_valence_band_eV": [1.181, 1.223, 1.266]}, "biaxial_strain_on_(0 0 1)": {"strain_%": [-2.0, -1.0, 0.0, 1.0, 2.0], "stress_GPa": [-8.97, -4.23, 0.0, 3.73, 6.98], "volume_change_per_unit_strain": 1.39, "band_gap_eV": [4.126, 3.977, 3.854, 3.756, 3.685], "rise_of_the_valence_top_beyond_its_mean_slope_meV": [-15, -4, 0, -4, -15], "charge_+3": {"change_in_formation_energy_meV": [264, 149, 0, -183, -397], "the_same_at_the_conduction_band_meV": [1081, 520, 0, -476, -903], "mean_distance_from_Sb_to_its_5_nearest_O_Å": [1.897, 1.901, 1.906, 1.91, 1.914], "mean_distance_from_an_empty_site_of_O_to_its_neighbours_Å": [2.098, 2.108, 2.118, 2.127, 2.137]}, "charge_+1": {"change_in_formation_energy_meV": [312, 167, 0, -183, -374], "the_same_at_the_conduction_band_meV": [585, 291, 0, -280, -543], "mean_distance_from_Sb_to_its_5_nearest_O_Å": [2.033, 2.039, 2.045, 2.051, 2.056], "mean_distance_from_an_empty_site_of_O_to_its_neighbours_Å": [1.869, 1.891, 1.912, 1.933, 1.952]}, "(+3/+1)_above_the_valence_band_eV": [1.247, 1.232, 1.223, 1.223, 1.234]}, "uniaxial_stress_along_[1 0 0]": {"strain_%": [-1.0, 0.0, 1.0], "stress_GPa": [-2.19, 0.0, 2.19], "volume_change_per_unit_strain": 0.38, "band_gap_eV": [3.891, 3.854, 3.829], "rise_of_the_valence_top_beyond_its_mean_slope_meV": [-7, 0, -6], "charge_+3": {"change_in_formation_energy_meV": [21, 0, -69], "the_same_at_the_conduction_band_meV": [133, 0, -143], "mean_distance_from_Sb_to_its_5_nearest_O_Å": [1.905, 1.906, 1.907], "mean_distance_from_an_empty_site_of_O_to_its_neighbours_Å": [2.115, 2.118, 2.12]}, "charge_+1": {"change_in_formation_energy_meV": [40, 0, -57], "the_same_at_the_conduction_band_meV": [77, 0, -82], "mean_distance_from_Sb_to_its_5_nearest_O_Å": [2.044, 2.045, 2.047], "mean_distance_from_an_empty_site_of_O_to_its_neighbours_Å": [1.907, 1.912, 1.918]}, "(+3/+1)_above_the_valence_band_eV": [1.232, 1.223, 1.229]}}, "run_times": ["HSE06 relaxation and search for lower states of the perfect supercell, in the DFT code (144 atoms): 21 s on one H200.", "HSE06 relaxation and search for lower states, in the DFT code, 2 runs (143 atoms): 27 s each on one H100.", "HSE06 relaxations and searches for lower states under strain of the perfect supercell, in the DFT code, 2 runs (144 atoms): 35 to 42 s each on one H200.", "HSE06 relaxations and searches for lower states under strain of the perfect supercell, in the DFT code (144 atoms): 75 s on one H100.", "HSE06 relaxations and searches for lower states under strain, in the DFT code, 2 runs (143 atoms): 147 to 148 s each on one H100.", "DD-r²SCAN relaxation and search for lower states of the perfect supercell, in the DFT code (144 atoms): 28 s on one H200.", "DD-r²SCAN relaxation and search for lower states, in the DFT code, 2 runs (143 atoms): 36 to 37 s each on one H100.", "r²SCAN relaxation and search for lower states of the perfect supercell, in the DFT code (144 atoms): 155 s on 8 vCPUs (Intel Xeon).", "r²SCAN relaxation and search for lower states, in the DFT code, 2 runs (143 atoms): 158 to 198 s each on 8 vCPUs (AMD EPYC 9755)."]}